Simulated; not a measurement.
{"formula": "Ru3B", "space_group": "Cmcm", "property": "orbital make-up of the electronic states", "method": {"name": "r²SCAN, with Löwdin's projections of the states", "program": "our DFT code", "known_error": "In our tests on 61 crystals, our DFT code and VASP agreed within 0.05 eV on a centre and 1 point on a share nine times in ten, but another choice of orbitals often changes a share by 10 to 60% of itself, and typically moves a centre by 0.1 eV, or by 0.3 for an early metal's d and 0.7 for a metal's p."}, "notes": ["Our DFT code projects the states on free atoms' orbitals, made orthogonal by Löwdin's method, and our own script averages over energy, so counts and shares are approximate.", "A shell's centre is the mean energy of the middle 80% of its filled states, over all its element's atoms, and its marks are the means around their 10% and 90% points. Its count includes its share of the bonds, so a formally empty shell has one too.", "Energies are from the Fermi level, and states are counted down to −12 eV, or −17 for B 2p. A shell may have gaps between its marks, so its centre is a mean and needn't be a level. Weight in a distant band can pull a mark far out, and the centre too.", "Densities of states are of both spins, and are converged to about 5%, except beside narrow peaks and in dips. Those at the Fermi level are averaged over about 0.1 eV, so beside a steep edge they take in its tail.", "The rest of the states lies in shells that aren't named, such as most elements' outer s, or in no orbital, as between the atoms. Most metals' empty p shells aren't projected on, so their neighbours' counts and shares take in part of that weight."], "structure": {"cell": {"a": 2.798, "b": 9.012, "c": 7.385}, "sites": [["Ru", "4c", 0, 0.0816, 0.25], ["Ru", "8f", 0, 0.3676, 0.067], ["B", "4c", 0, 0.7645, 0.25]], "relaxed_in": "r²SCAN", "starting_structure": "a guess, made by putting other elements into another crystal's structure, and relaxing or resizing it with learned potentials"}, "values": {"filled_shells": {"Ru 4d": {"electrons_per_atom": 7.1, "centre_eV": -3.4, "lower_mark_eV": -6.3, "upper_mark_eV": -0.8}, "B 2p": {"electrons_per_atom": 2.4, "centre_eV": -5.02, "lower_mark_eV": -6.9, "upper_mark_eV": -1.9}}, "states_at_the_fermi_level_per_eV_per_atom": 0.78, "mean_states_per_eV_per_atom_in_ranges_from_the_fermi_level": {"−1.5 to 0 eV": 0.74, "−0.3 to 0 eV": 0.64, "0 to 0.3 eV": 0.92, "0 to 1.5 eV": 0.93}, "shares_at_the_fermi_level_percent": {"Ru 4d": 94, "B 2p": 3, "the rest": 3}, "states_at_the_fermi_level_per_eV_per_atom_of_its_element": {"Ru 4d": 0.97, "B 2p": 0.095}}, "ground_state": {"method": "r²SCAN", "program": "our DFT code", "energy_above_hull_meV_per_atom": 58, "magnetic_order": "none"}, "notes_on_the_results": {"notes": ["Within 1.5 eV of the Fermi level the density of states, per eV and atom and averaged over about 0.1 eV, is highest (1.11) at +0.90 eV. Within 1.5 eV of the Fermi level it is lowest (0.54) at the upper end of that range."]}, "run_times": {"this_property": ["Our DFT code, r²SCAN single point with density of states (8 atoms, 845 k-points, 5,184-point k-mesh for the density of states): 21 s on 16 vCPUs (AMD EPYC)."]}}